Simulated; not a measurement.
{"material": "P-43m Cu₃TaSe₄(110) on F-43m InP(110)", "family": "junctions of semiconductors and insulators", "design": {"substrate": "InP", "film": "Cu3TaSe4", "fit": 1}, "method": "One abrupt interface between two stoichiometric slabs in vacuum, at 0 K, with the film strained to the substrate. Indices are on the axes of each space group's standard setting. Each crystal was relaxed beforehand in r²SCAN+rVV10 in VASP. The learned potential PET-MAD ranked its faces and endings, and with D3 chose the arrangement, and but for magnetic metals and some other magnets set the film's thinning and inner displacements and each slab's far face, which DFT holds as they are. r²SCAN+rVV10 in our DFT code (PAW, 480 eV, dipole correction) relaxed up to 6 Å on each side of the interface, and the same atoms of each slab alone, for up to three pairs of endings. The values are those of the pair with the highest work of separation less the cost of its two cuts, which is the potential's less what the bare slabs gain in DFT. That pair's bare film is then compared, by its shape, with a table, made once beforehand, of the substrates that this library's calculations relaxed for the same cut of its face. Here the most like of them lies clearly above the lowest in a cell that tiles this one, of those with no more paired anions. So the film is also started from that lowest slab, strained to fit, and relaxed and run in the same way as the search's. It ends 0.11 J/m² lower, so the work of separation, the film's bare levels and the dipole are that film's. The field that carries the film's band edges to the interface in the joined cell is still fitted with the search's own film. Band edges are those of the unstrained bulk crystals in HSE06, plus any spin–orbit shift, lined up by the atoms' potentials in each slab's middle, and followed to the interface along any field there. The spin–orbit shifts of InP and Cu₃TaSe₄ are from r²SCAN in VASP.", "check_against_measurements": {"summary": "The valence offsets were compared with published measurements on 103 pairs, whatever face was measured, and the conduction offsets on 40, many of them derived from measured gaps. They were 0.91 and 0.93 eV off (root mean square). Half of the valence offsets were within 0.38 eV, but 19 missed by over 1 eV, and the worst by 3.9 eV. Sorted afterwards, those with a face that is said to be made neutral by a partly filled plane, or with a warning of a field, did no better than predicting no change, and those with a gap of over 6 eV were about 1.2 eV off. The work and the dipole are unchecked. About a fifth of the library was added after this comparison: most of its magnets, ordered alloys and semimetals, every crystal of over 24 atoms, and those with Pr, Nd or a noble gas.", "properties": {"valence offset": {"bar": "missed, with a mean error in a change of 0.92 eV, against a bar of 0.35 and 1.76 for predicting no change", "least_change_taken_as_resolved": "0.95 eV"}, "conduction offset": {"bar": "missed, with a mean error in a change of 0.70 eV, against a bar of 0.35 and 1.42 for predicting no change", "least_change_taken_as_resolved": "0.95 eV"}}}, "known_limit": "Our DFT code often warns that a k-mesh, which is shifted off Γ, lacks the crystal's symmetry. For 107 bulk crystals with that warning, the HSE06 gaps were within 0.1 eV of VASP's. Its effect on the slabs is untested.", "warnings": ["Nothing tests how far the two crystals would react in time, or whether this interface could be grown. Other faces, endings or oxygen contents can give very different values."], "caution": "Some of these results are doubtful; see the notes after them.", "substrate": {"formula": "InP", "space_group": "F-43m", "lattice_lengths_A": [5.886, 5.886, 5.886], "face": "(110)", "cells_in_the_ending": 1, "outer_planes_before_relaxing": "InP, InP at 2.1 Å", "on_the_relaxed_bare_face": "each element's outermost atom lies at a depth of 0.0 Å for P and 0.7 Å for In", "hse06_gap_eV": 1.38, "r2scan_rvv10_gap_without_spin_orbit_coupling_eV": 1.06, "spin_orbit_coupling_included": true, "bare_ionisation_energy_eV": 5.62, "bare_electron_affinity_eV": 4.23}, "film": {"formula": "Cu3TaSe4", "space_group": "P-43m", "lattice_lengths_A": [5.619, 5.619, 5.619], "face": "(110)", "cells_in_the_ending": 1, "outer_planes_before_relaxing": "CuSe, CuTaSe₂ at 2.0 Å (the cut goes through a plane of Cu₂Se₂, and leaves it partly filled, with CuSe)", "on_the_relaxed_bare_face": "each element's outermost atom lies at a depth of 0.0 Å for Se, 1.8 Å for Ta and 1.9 Å for Cu", "note": "The lattice lengths are the unstrained crystal's, and the bare levels the strained film's.", "hse06_gap_eV": 2.39, "r2scan_rvv10_gap_without_spin_orbit_coupling_eV": 1.74, "spin_orbit_coupling_included": true, "bare_ionisation_energy_eV": 7.06, "bare_electron_affinity_eV": 4.67}, "fit": "1 cell of Cu₃TaSe₄(110) on 2 of InP(110), with [001] along [001], in 49.0 Å² and 84 atoms; the film is strained by +4.7% and +4.7% in the plane and −2.9% along its normal", "values": {"valence_offset_eV": 0.19, "conduction_offset_eV": 1.2, "work_of_separation_J_per_m2": 0.68, "shortest_distance_across_A": 2.19, "interface_dipole_eV": 1.63, "alignment": "staggered (type II), with the lower conduction edge in InP and the higher valence edge in Cu₃TaSe₄"}, "standard_errors": {}, "definitions": {"valence_offset_eV": "The film's valence edge less the substrate's.", "conduction_offset_eV": "The film's conduction edge less the substrate's.", "work_of_separation_J_per_m2": "The energy to part the interface into two relaxed slabs, with the film still strained.", "shortest_distance_across_A": "The shortest distance between an atom of the substrate and one of the film.", "interface_dipole_eV": "How far joining raises the film's levels against the substrate's, from where a common vacuum level puts them."}, "search": ["the learned potential PET-MAD, with D3's dispersion, relaxed 32 placings, and has a work of separation of 0.78 J/m² for this one, against its own bare slabs", "InP ends, before relaxing and in one cell of its face, in InP, InP at 2.1 Å", "Cu₃TaSe₄ ends, before relaxing and in one cell of its face, in CuSe, CuTaSe₂ at 2.0 Å (the cut goes through a plane of Cu₂Se₂, and leaves it partly filled, with CuSe)"], "other_endings": [], "bonding": "shortest distance across 2.19 Å (Cu–P, the film's atom first); contacts within 1.17 times their covalent radii and 0.7 Å of both atoms' shortest: Cu–P 2.0 per nm² at 2.19 Å, Se–In 2.0 per nm² at 2.82 Å", "structure": {"cell_A": [[0.0, 5.886, 0.0], [-8.324, 0.0, 0.0], [0.0, 0.0, 56.0]], "symbols": "In P In P In P In P In P In P In P In P In P In P In P In P In P In P In P In P In P In P In P In P In P In P Se Cu Cu Ta Se Se Se Cu Cu Se Cu Ta Se Se Se Cu Cu Se Cu Ta Se Se Se Cu Cu Se Cu Ta Se Se Se Cu Cu Se Cu Ta Se Se Cu Se", "substrate_atoms": 44, "positions_from_the_learned_potential_A": [[-4.16, 5.47, 7.49], [-2.08, 4.23, 6.82], [-2.08, 2.93, 9.04], [-4.16, 1.47, 9.14], [-4.16, 5.87, 11.24], [-2.08, 4.38, 11.18], [-2.08, 2.94, 13.28], [-4.16, 1.47, 13.28], [-4.16, 0.0, 15.37], [-2.08, 4.41, 15.37], [-2.08, 2.94, 17.45], [-4.16, 1.47, 17.45], [-4.16, 0.0, 19.53], [-2.08, 4.41, 19.53], [-2.08, 2.94, 21.61], [-4.16, 1.47, 21.61], [-4.16, 5.88, 23.66], [-2.08, 4.39, 23.7], [-2.06, 2.99, 25.85], [-4.14, 1.49, 25.75], [-4.06, 5.54, 27.44], [-2.07, 4.22, 28.1], [-0.0, 5.47, 7.49], [-6.24, 4.23, 6.82], [-6.24, 2.93, 9.04], [-8.32, 1.47, 9.14], [-8.32, 5.87, 11.24], [-6.24, 4.38, 11.18], [-6.24, 2.94, 13.28], [0.0, 1.47, 13.28], [0.0, 0.0, 15.37], [-6.24, 4.41, 15.37], [-6.24, 2.94, 17.45], [0.0, 1.47, 17.45], [0.0, 0.0, 19.53], [-6.24, 4.41, 19.53], [-6.24, 2.94, 21.61], [0.0, 1.47, 21.61], [-0.01, 5.87, 23.67], [-6.24, 4.4, 23.7], [-6.26, 2.91, 25.79], [-0.02, 1.47, 25.75], [-0.06, 5.66, 27.63], [-6.22, 4.36, 27.89], [-8.18, 1.43, 49.18], [-6.31, 2.72, 48.76], [-0.04, 0.02, 47.18], [-0.08, 2.97, 47.26], [-6.36, 4.41, 47.17], [-1.99, 4.42, 47.27], [-4.23, 1.55, 45.35], [-2.18, 2.97, 45.33], [-6.33, 2.87, 45.27], [-0.1, 1.56, 45.26], [-4.23, 0.04, 43.38], [-4.23, 2.99, 43.38], [-2.25, 4.42, 43.38], [-6.22, 4.43, 43.38], [-0.07, 1.55, 41.49], [-6.31, 2.92, 41.45], [-2.14, 2.93, 41.45], [-4.22, 1.55, 41.41], [-0.07, 0.04, 39.53], [-0.07, 2.99, 39.52], [-6.41, 4.42, 39.52], [-2.05, 4.43, 39.52], [-4.23, 1.55, 37.63], [-2.15, 2.92, 37.59], [-6.3, 2.93, 37.59], [-0.06, 1.55, 37.55], [-4.23, 0.04, 35.67], [-4.23, 2.99, 35.66], [-2.25, 4.42, 35.66], [-6.22, 4.43, 35.66], [-0.08, 1.51, 33.81], [-6.34, 2.87, 33.78], [-2.13, 2.92, 33.75], [-4.23, 1.55, 33.7], [-0.05, 5.84, 31.9], [-0.09, 2.92, 31.81], [-6.42, 4.35, 31.82], [-2.0, 4.37, 31.81], [-6.74, 3.26, 29.71], [-8.29, 1.43, 29.87]], "relaxed_positions_A": [[-4.16, 5.47, 7.49], [-2.08, 4.23, 6.82], [-2.08, 2.93, 9.04], [-4.16, 1.47, 9.14], [-4.16, 5.87, 11.24], [-2.08, 4.38, 11.18], [-2.08, 2.94, 13.28], [-4.16, 1.47, 13.28], [-4.16, 0.0, 15.37], [-2.08, 4.41, 15.37], [-2.08, 2.94, 17.45], [-4.16, 1.47, 17.45], [-4.16, 0.0, 19.53], [-2.08, 4.41, 19.53], [-2.08, 2.94, 21.61], [-4.16, 1.47, 21.61], [-4.16, 5.87, 23.67], [-2.08, 4.4, 23.7], [-2.06, 3.0, 25.86], [-4.14, 1.5, 25.75], [-4.05, 5.55, 27.46], [-2.08, 4.21, 28.12], [-0.0, 5.47, 7.49], [-6.24, 4.23, 6.82], [-6.24, 2.93, 9.04], [-8.32, 1.47, 9.14], [-8.32, 5.87, 11.24], [-6.24, 4.38, 11.18], [-6.24, 2.94, 13.28], [0.0, 1.47, 13.28], [0.0, 0.0, 15.37], [-6.24, 4.41, 15.37], [-6.24, 2.94, 17.45], [0.0, 1.47, 17.45], [0.0, 0.0, 19.53], [-6.24, 4.41, 19.53], [-6.24, 2.94, 21.61], [0.0, 1.47, 21.61], [-0.0, 5.87, 23.67], [-6.24, 4.4, 23.7], [-6.26, 2.92, 25.8], [-0.02, 1.47, 25.75], [-0.07, 5.65, 27.62], [-6.22, 4.36, 27.91], [-8.19, 1.4, 49.19], [-6.32, 2.69, 48.77], [-0.04, -0.01, 47.19], [-0.08, 2.94, 47.27], [-6.37, 4.38, 47.18], [-2.0, 4.39, 47.29], [-4.24, 1.52, 45.37], [-2.18, 2.94, 45.34], [-6.34, 2.84, 45.29], [-0.11, 1.53, 45.27], [-4.24, 0.01, 43.4], [-4.24, 2.96, 43.4], [-2.26, 4.39, 43.4], [-6.22, 4.4, 43.4], [-0.07, 1.52, 41.51], [-6.32, 2.89, 41.47], [-2.15, 2.9, 41.47], [-4.23, 1.52, 41.43], [-0.08, 0.01, 39.54], [-0.08, 2.96, 39.54], [-6.42, 4.39, 39.54], [-2.06, 4.4, 39.54], [-4.23, 1.52, 37.65], [-2.15, 2.89, 37.61], [-6.31, 2.9, 37.61], [-0.07, 1.52, 37.57], [-4.24, 0.01, 35.68], [-4.24, 2.96, 35.68], [-2.26, 4.39, 35.68], [-6.22, 4.4, 35.68], [-0.08, 1.51, 33.83], [-6.33, 2.87, 33.77], [-2.15, 2.91, 33.75], [-4.23, 1.52, 33.71], [-0.05, 5.85, 31.91], [-0.08, 2.92, 31.84], [-6.42, 4.37, 31.83], [-2.0, 4.36, 31.82], [-6.72, 3.26, 29.73], [-8.27, 1.45, 29.88]], "largest_force_eV_per_A": 0.019}, "notes_on_the_results": {"warnings": ["In the slab of Cu₃TaSe₄, the elements' potentials have shifted from the bulk's by amounts that differ by 0.36 eV, and their mean places its edges.", "Cu₃TaSe₄'s bare levels, and so the dipole, are those of its partly filled plane, and may be far from a real surface's. So may the line-up, where the crystals hardly bond.", "Alone, the slab of Cu₃TaSe₄ has rearranged, moving an atom of Cu by 3.8 Å. Its bare levels are that slab's, and the work is measured against it.", "The joined cell is the search's own, and wasn't started again from the lower bare film, so it may not be the lowest. A lower one would have a higher work, and could have another line-up and dipole.", "The comparison with measurements had each search's own bare slabs and joined cell, so it doesn't test a work that is found this way."]}, "run_times": ["structure search with the learned potential PET-MAD and D3 (84 atoms): 162 s on 16 vCPUs (AMD EPYC).", "r²SCAN+rVV10 potentials and edges of a bulk crystal in our DFT code, 2 runs (2 to 8 atoms): 5 to 13 s each on 16 vCPUs (AMD EPYC, Intel Xeon).", "HSE06 band edges of a bulk crystal in our DFT code, 2 runs (2 to 8 atoms): 12 to 19 s each on 16 vCPUs (AMD EPYC, Intel Xeon).", "r²SCAN+rVV10 relaxation of a slab in our DFT code, 3 runs (40 to 84 atoms): 62 to 155 s each on 16 vCPUs (AMD EPYC).", "r²SCAN+rVV10 single point of a slab in our DFT code, 3 runs (40 to 84 atoms): 32 to 226 s each on 16 vCPUs (AMD EPYC, Intel Xeon).", "r²SCAN+rVV10 relaxation of the film that starts from the table's slab in our DFT code (40 atoms): 165 s on 16 vCPUs (Intel Xeon).", "r²SCAN+rVV10 single point of the film that starts from the table's slab in our DFT code (40 atoms): 49 s on 16 vCPUs (Intel Xeon).", "HSE06 band edges of InP, at listed points and over the zone, in our DFT code (2 atoms): 7 s on 16 vCPUs (AMD EPYC).", "HSE06 band edges of Cu₃TaSe₄, at listed points and over the zone, in our DFT code (8 atoms): 18 s on 16 vCPUs (AMD EPYC)."]}